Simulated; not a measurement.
{"formula": "K3NbF8", "space_group": "P6_3mc", "property": "orbital make-up of the electronic states", "method": {"name": "r²SCAN, with Löwdin's projections of the states", "program": "our DFT code", "known_error": "In our tests on 61 crystals, our DFT code and VASP agreed within 0.05 eV on a centre and 1 point on a share nine times in ten, but another choice of orbitals often changes a share by 10 to 60% of itself, and typically moves a centre by 0.1 eV, or by 0.3 for an early metal's d and 0.7 for a metal's p."}, "notes": ["Our DFT code projects the states on free atoms' orbitals, made orthogonal by Löwdin's method, and our own script averages over energy, so counts and shares are approximate.", "A shell's centre is the mean energy of the middle 80% of its filled states, over all its element's atoms, and its marks are the means around their 10% and 90% points. Its count includes its share of the bonds, so a formally empty shell has one too.", "What a shell has below the lowest energy that is counted, as in the 2s bands of N, O and F, is left out, so its count can be short.", "Energies are from the valence-band top, and states are counted down to −12 eV, or −17 for K 3p. A shell may have gaps between its marks, so its centre is a mean and needn't be a level. Weight in a distant band can pull a mark far out, and the centre too.", "The shares of the highest filled and the lowest empty state are means over any states that are degenerate with them. Those within 0.3 eV can differ, since a flatter band nearby can outweigh that state.", "The rest of the states lies in shells that aren't named, such as most elements' outer s, or in no orbital, as between the atoms. Most metals' empty p shells aren't projected on, so their neighbours' counts and shares take in part of that weight.", "The remaining notes are on the crystal's structure and ground state.", "The gap of a halide in r²SCAN is typically 25 to 35% too narrow, by our tests."], "structure": {"cell": {"a": 8.221, "c": 6.243}, "sites": [["K", "6c", 0.1543, 0.8457, 0], ["Nb", "2b", "1/3", "2/3", 0.4957], ["F", "2a", 0, 0, 0.2579], ["F", "2b", "1/3", "2/3", 0.8098], ["F", "6c", 0.2006, 0.7994, 0.5729], ["F", "6c", 0.438, 0.562, 0.2888]], "relaxed_in": "r²SCAN", "starting_structure": "a guess, made by putting other elements into another crystal's structure, and relaxing or resizing it with learned potentials"}, "values": {"filled_shells": {"K 3p": {"electrons_per_atom": 6.0, "centre_eV": -10.7, "lower_mark_eV": -10.8, "upper_mark_eV": -10.6}, "Nb 4d": {"electrons_per_atom": 2.1, "centre_eV": -5.42, "lower_mark_eV": -5.6, "upper_mark_eV": -5.1}, "F 2p": {"electrons_per_atom": 5.6, "centre_eV": -3.33, "lower_mark_eV": -5.4, "upper_mark_eV": -1.1}}, "shares_within_0.3_eV_of_the_valence_band_top_percent": {"F 2p": 98, "the rest": 2}, "shares_within_0.3_eV_of_the_conduction_band_bottom_percent": {"Nb 4d": 72, "F 2p": 22, "the rest": 6}, "shares_of_the_highest_filled_state_percent": {"F 2p": 99, "the rest": 1}, "shares_of_the_lowest_empty_state_percent": {"Nb 4d": 72, "F 2p": 21, "the rest": 7}}, "ground_state": {"method": "r²SCAN", "program": "our DFT code", "energy_above_hull_meV_per_atom": 0, "magnetic_order": "none"}, "notes_on_the_results": {"notes": ["The highest energy at which K 3p holds most of the states is −10.54 eV, and the next band begins 4.85 eV above that."]}, "run_times": {"this_property": ["Our DFT code, r²SCAN single point with density of states (24 atoms, 4×4×4 k-mesh, 576-point k-mesh for the density of states): 60 s on 16 vCPUs (Intel Xeon)."]}}